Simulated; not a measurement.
{"material": "P4/nmm ThOTe(001) on F-43m InP(100)", "family": "junctions of semiconductors and insulators", "design": {"substrate": "InP", "film": "ThOTe", "fit": 1}, "method": "One abrupt interface between two stoichiometric slabs in vacuum, at 0 K, with the film strained to the substrate. Indices are on the axes of each space group's standard setting. Each crystal was relaxed beforehand in r²SCAN+rVV10 in VASP. The learned potential PET-MAD ranked its faces and endings, and with D3 chose the arrangement, and but for magnetic metals and some other magnets set the film's thinning and inner displacements and each slab's far face, which DFT holds as they are. r²SCAN+rVV10 in our DFT code (PAW, 480 eV, dipole correction) relaxed up to 6 Å on each side of the interface, and the same atoms of each slab alone, for up to three pairs of endings. The values are those of the pair with the highest work of separation less the cost of its two cuts, which is the potential's less what the bare slabs gain in DFT. Band edges are those of the unstrained bulk crystals in HSE06, plus any spin–orbit shift from r²SCAN in VASP, lined up by the atoms' potentials in each slab's middle, and followed to the interface along any field there.", "check_against_measurements": {"summary": "The valence offsets were compared with published measurements on 103 pairs, whatever face was measured, and the conduction offsets on 40, many of them derived from measured gaps. They were 0.91 and 0.93 eV off (root mean square). Half of the valence offsets were within 0.38 eV, but 19 missed by over 1 eV, and the worst by 3.9 eV. Sorted afterwards, those with a face that is said to be made neutral by a partly filled plane, or with a warning of a field, did no better than predicting no change, and those with a gap of over 6 eV were about 1.2 eV off. The work and the dipole are unchecked. About a fifth of the library was added after this comparison: most of its magnets, ordered alloys and semimetals, every crystal of over 24 atoms, and those with Pr, Nd or a noble gas.", "properties": {"valence offset": {"bar": "missed, with a mean error in a change of 0.92 eV, against a bar of 0.35 and 1.76 for predicting no change", "least_change_taken_as_resolved": "0.95 eV"}, "conduction offset": {"bar": "missed, with a mean error in a change of 0.70 eV, against a bar of 0.35 and 1.42 for predicting no change", "least_change_taken_as_resolved": "0.95 eV"}}}, "known_limit": "Our DFT code often warns that a k-mesh, which is shifted off Γ, lacks the crystal's symmetry. For 107 bulk crystals with that warning, the HSE06 gaps were within 0.1 eV of VASP's. Its effect on the slabs is untested.", "warnings": ["Nothing tests how far the two crystals would react in time, or whether this interface could be grown. Other faces, endings or oxygen contents can give very different values."], "caution": "Some of these results are doubtful; see the notes after them.", "substrate": {"formula": "InP", "space_group": "F-43m", "lattice_lengths_A": [5.886, 5.886, 5.886], "face": "(100)", "cells_in_the_ending": 2, "outer_planes_before_relaxing": "In, P₂ at 1.5 Å, In₂ at 2.9 Å", "on_the_relaxed_bare_face": "each element's outermost atom lies at a depth of 0.0 Å for In and 0.3 Å for P", "hse06_gap_eV": 1.38, "r2scan_rvv10_gap_without_spin_orbit_coupling_eV": 1.06, "spin_orbit_coupling_included": true, "bare_ionisation_energy_eV": 5.14, "bare_electron_affinity_eV": 3.76}, "film": {"formula": "ThOTe", "space_group": "P4/nmm", "lattice_lengths_A": [4.131, 4.131, 7.666], "face": "(001)", "cells_in_the_ending": 1, "outer_planes_before_relaxing": "Te, Th at 1.5 Å, O₂ at 2.8 Å", "on_the_relaxed_bare_face": "each element's outermost atom lies at a depth of 0.0 Å for Te, 1.6 Å for Th and 2.8 Å for O", "note": "The lattice lengths are the unstrained crystal's, and the bare levels the strained film's.", "hse06_gap_eV": 0.54, "r2scan_rvv10_gap_without_spin_orbit_coupling_eV": 0.61, "spin_orbit_coupling_included": true, "bare_ionisation_energy_eV": 5.47, "bare_electron_affinity_eV": 4.93}, "fit": "2 cells of ThOTe(001) on 2 of InP(100), with [1-10] along [001], in 34.6 Å² and 68 atoms; the film is strained by +0.8% and +0.8% in the plane and −0.9% along its normal", "values": {"valence_offset_eV": -0.35, "conduction_offset_eV": -1.19, "work_of_separation_J_per_m2": 0.57, "shortest_distance_across_A": 3.07, "interface_dipole_eV": -0.03, "alignment": "staggered (type II), with the lower conduction edge in ThOTe and the higher valence edge in InP"}, "standard_errors": {"valence_offset_eV": 0.2, "conduction_offset_eV": 0.2, "interface_dipole_eV": 0.2}, "definitions": {"valence_offset_eV": "The film's valence edge less the substrate's.", "conduction_offset_eV": "The film's conduction edge less the substrate's.", "work_of_separation_J_per_m2": "The energy to part the interface into two relaxed slabs, with the film still strained.", "shortest_distance_across_A": "The shortest distance between an atom of the substrate and one of the film.", "interface_dipole_eV": "How far joining raises the film's levels against the substrate's, from where a common vacuum level puts them.", "standard_errors": "Rough allowances for tied endings, a field in a slab, charge in r²SCAN's bands or a semimetal's gap on the k-mesh. They aren't statistical, and leave out the method's own error."}, "search": ["the learned potential PET-MAD, with D3's dispersion, relaxed 32 placings of 2 pairs of endings, and has a work of separation of 0.60 J/m² for this one", "InP(100) is made neutral by a partly filled outer plane, and ends, before relaxing and in 2 cells of its face, in In, P₂ at 1.5 Å, In₂ at 2.9 Å", "ThOTe ends, before relaxing and in one cell of its face, in Te, Th at 1.5 Å, O₂ at 2.8 Å"], "other_endings": ["in the same DFT with InP ending in P, In₂ at 1.5 Å, P₂ at 2.9 Å, which ranks 0.36 J/m² behind: valence offset +0.45 eV, conduction offset −0.39 eV, dipole −0.66 eV and work of separation 0.55 J/m², with a bare ionisation energy of 6.58 eV for InP and Th–P nearest across (its joined cell's furthest atom, of P, moved 1.14 Å; less sure, for states deep in a bare slab's gap)"], "bonding": "shortest distance across 3.07 Å (Te–In, the film's atom first); contacts within 1.17 times their covalent radii and 0.7 Å of both atoms' shortest: Te–In 5.8 per nm² at 3.07 Å", "structure": {"cell_A": [[4.162, 4.162, 0.0], [-4.162, 4.162, 0.0], [0.0, 0.0, 57.6]], "symbols": "In P P In In P P In In P P In In P P In In P P In In P P In In P P In In P P In Te Th O O Th Te Te Th O O Th Te Te Th O O Th Te Te Th O O Th Te Te Th O O Th Te Te Th O O Th Te", "substrate_atoms": 32, "positions_from_the_learned_potential_A": [[-0.0, 0.0, 6.7], [0.0, 5.95, 6.91], [0.0, 2.39, 6.91], [-2.08, 6.24, 8.46], [2.08, 6.24, 8.46], [-2.09, 4.16, 9.95], [2.09, 4.16, 9.95], [-0.0, 0.0, 11.41], [0.0, 4.16, 11.41], [-0.0, 6.24, 12.88], [0.0, 2.08, 12.88], [2.08, 2.08, 14.36], [-2.08, 2.08, 14.36], [-2.08, 4.16, 15.83], [2.08, 4.16, 15.83], [-0.0, 0.0, 17.3], [0.0, 4.16, 17.3], [-0.0, 6.24, 18.77], [0.0, 2.08, 18.77], [2.08, 2.08, 20.24], [-2.08, 2.08, 20.24], [-2.08, 4.16, 21.71], [2.08, 4.16, 21.71], [-0.0, 0.0, 23.19], [0.0, 4.16, 23.19], [-0.0, 6.23, 24.64], [-0.0, 2.09, 24.63], [2.08, 2.08, 26.14], [-2.08, 2.08, 26.14], [-2.39, 4.16, 27.64], [2.38, 4.16, 27.64], [-0.0, 4.16, 28.11], [-2.08, 4.16, 50.9], [-0.0, 6.24, 49.36], [-2.08, 6.24, 48.14], [0.0, 4.16, 48.14], [-2.08, 4.16, 46.88], [0.0, 6.24, 45.43], [-2.08, 4.16, 43.32], [0.0, 6.24, 41.85], [-2.08, 6.24, 40.58], [0.0, 4.16, 40.58], [-2.08, 4.16, 39.31], [0.0, 6.24, 37.83], [-2.08, 4.16, 35.72], [-0.0, 6.25, 34.3], [-2.08, 6.24, 33.02], [0.0, 4.16, 33.04], [-2.07, 4.16, 31.81], [0.0, 6.27, 30.29], [2.08, 4.16, 50.9], [-0.0, 2.08, 49.36], [-2.08, 2.08, 48.14], [-4.16, 4.16, 48.14], [2.08, 4.16, 46.88], [0.0, 2.08, 45.43], [2.08, 4.16, 43.32], [0.0, 2.08, 41.85], [-2.08, 2.08, 40.58], [-4.16, 4.16, 40.58], [2.08, 4.16, 39.31], [0.0, 2.08, 37.83], [2.08, 4.16, 35.72], [0.0, 2.08, 34.3], [2.08, 6.24, 33.02], [-4.16, 4.16, 33.01], [2.06, 4.16, 31.81], [0.0, 2.05, 30.29]], "relaxed_positions_A": [[-0.0, 0.0, 6.7], [0.0, 5.95, 6.91], [0.0, 2.39, 6.91], [-2.08, 6.24, 8.46], [2.08, 6.24, 8.46], [-2.09, 4.16, 9.95], [2.09, 4.16, 9.95], [0.0, 0.0, 11.41], [0.0, 4.16, 11.41], [0.0, 6.24, 12.88], [0.0, 2.08, 12.88], [2.08, 2.08, 14.36], [-2.08, 2.08, 14.36], [-2.08, 4.16, 15.83], [2.08, 4.16, 15.83], [0.0, 0.0, 17.3], [0.0, 4.16, 17.3], [0.0, 6.24, 18.77], [0.0, 2.08, 18.77], [2.08, 2.08, 20.24], [-2.08, 2.08, 20.24], [-2.08, 4.16, 21.71], [2.08, 4.16, 21.71], [0.0, 0.0, 23.19], [0.0, 4.16, 23.19], [-0.0, 6.23, 24.66], [-0.0, 2.09, 24.66], [2.08, 2.08, 26.15], [-2.08, 2.08, 26.15], [-2.4, 4.16, 27.69], [2.4, 4.16, 27.69], [0.0, 4.16, 28.0], [-2.08, 4.16, 50.88], [-0.01, 6.24, 49.35], [-2.08, 6.24, 48.12], [0.0, 4.16, 48.12], [-2.08, 4.16, 46.87], [0.0, 6.24, 45.42], [-2.08, 4.16, 43.31], [0.0, 6.24, 41.83], [-2.08, 6.24, 40.56], [0.0, 4.16, 40.56], [-2.08, 4.16, 39.29], [0.0, 6.24, 37.82], [-2.08, 4.16, 35.71], [0.0, 6.24, 34.24], [-2.08, 6.24, 32.98], [0.0, 4.16, 32.99], [-2.07, 4.16, 31.72], [-0.0, 6.27, 30.23], [2.08, 4.16, 50.88], [-0.01, 2.08, 49.35], [-2.08, 2.08, 48.12], [-4.16, 4.16, 48.12], [2.08, 4.16, 46.87], [0.0, 2.08, 45.42], [2.08, 4.16, 43.31], [0.0, 2.08, 41.83], [-2.08, 2.08, 40.56], [-4.16, 4.16, 40.56], [2.08, 4.16, 39.29], [0.0, 2.08, 37.82], [2.08, 4.16, 35.71], [0.0, 2.08, 34.24], [2.08, 6.24, 32.98], [-4.16, 4.16, 32.96], [2.07, 4.16, 31.72], [-0.0, 2.06, 30.23]], "largest_force_eV_per_A": 0.02}, "notes_on_the_results": {"warnings": ["InP's bare levels, and so the dipole, are those of its partly filled plane, and may be far from a real surface's. So may the line-up, where the crystals hardly bond.", "In r²SCAN's narrower gaps the two crystals' bands overlap, so charge that passes between them may make the offsets too small."]}, "run_times": ["structure search with the learned potential PET-MAD and D3 (68 atoms): 123 s on 16 vCPUs (AMD EPYC).", "r²SCAN+rVV10 potentials and edges of a bulk crystal in our DFT code, 2 runs (2 to 6 atoms): 5 to 13 s each on 16 vCPUs (AMD EPYC, Intel Xeon).", "HSE06 band edges of a bulk crystal in our DFT code, 2 runs (2 to 6 atoms): 14 to 19 s each on 16 vCPUs (AMD EPYC, Intel Xeon).", "r²SCAN+rVV10 relaxation of a slab in our DFT code, 5 runs (32 to 68 atoms): 38 to 392 s each on 16 vCPUs (AMD EPYC).", "r²SCAN+rVV10 single point of a slab in our DFT code, 5 runs (32 to 68 atoms): 26 to 64 s each on 16 vCPUs (AMD EPYC, Intel Xeon)."]}